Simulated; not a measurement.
{"series": "Paramagnetic pairs with a vacancy of In in crystalline InGaZnO₄, with Ga and Zn ordered in rows, at the charge +1", "what_changes": "its partner (a small v is a vacancy)", "about": "These values are gathered from the members' own records, and the series may have further members that aren't given here. A pair of members is compared in the methods that have both. The methods disagree on it if two put it in opposite orders, each by more than any stated margin, and it's otherwise too close to tell if one is within that margin. Signs are counted likewise. A percentage is null where the mean size is within the margin. Agreement between methods doesn't show that they're right.", "quantities": [{"quantity": "the principal hyperfine coupling of ⁶⁹Ga, for the shell and along the axis where it's largest in HSE06, in MHz", "methods_and_checks": ["These are calculated by DFT in VASP, in HSE06, a dielectric-dependent PBE0, r²SCAN and PBEsol, all at HSE06's static structure, with no spin–orbit coupling. Even in the hybrids, a small isotropic part can be off by tens of per cent or more for that reason, as each record's tests on radicals show. Each cell has one k-point. For the same spin density a coupling goes as 1/S. Against measured couplings, HSE06's median error in size was 7% for nuclei other than transition-metal guests' own, which passed our check, and 39% for those, which missed it: d³ and d⁵ ions were too small, and the d⁷ and d⁸ ions of Co, Ni and Cu too large."], "members": [{"member": "N_O, S = 1/2", "note": "on site 2 of In's 2 kinds (6 O at a mean 2.19 Å in the crystal) and site 2 of O's 4 kinds (1 Ga and 3 In at a mean 2.15 Å in the crystal)", "HSE06": 26.3, "DD-PBE0": 26.4, "r²SCAN": 32.6, "PBEsol": 41.3}, {"member": "W_In, S = 1/2", "note": "on site 1 of In's 2 kinds (6 O at a mean 2.19 Å in the crystal) and site 2 of In's 2 kinds (6 O at a mean 2.19 Å in the crystal)", "HSE06": -3.55, "DD-PBE0": -3.5, "r²SCAN": -8.7, "PBEsol": -11.6}], "agreement": {"margin": 1.0, "all methods": {"on_each_member's_sign": {"agree": 2, "disagree": 0}, "on_each_pair's_order": {"agree": 1, "disagree": 0}}, "DD-PBE0 against HSE06": {"on_each_member's_sign": {"agree": 2, "disagree": 0}, "on_each_pair's_order": {"agree": 1, "disagree": 0}, "mean_difference": 0.075, "mean_absolute_difference_as_percent_of_the_mean_size": 0.5, "mean_absolute_difference_in_changes_between_members_as_percent_of_their_mean_size": 0.2}, "r²SCAN against HSE06": {"on_each_member's_sign": {"agree": 2, "disagree": 0}, "on_each_pair's_order": {"agree": 1, "disagree": 0}, "mean_difference": 0.575, "mean_absolute_difference_as_percent_of_the_mean_size": 38.4, "mean_absolute_difference_in_changes_between_members_as_percent_of_their_mean_size": 38.4}, "PBEsol against HSE06": {"on_each_member's_sign": {"agree": 2, "disagree": 0}, "on_each_pair's_order": {"agree": 1, "disagree": 0}, "mean_difference": 3.47, "mean_absolute_difference_as_percent_of_the_mean_size": 77.2, "mean_absolute_difference_in_changes_between_members_as_percent_of_their_mean_size": 77.2}}}, {"quantity": "the principal hyperfine coupling of ¹¹⁵In, for the shell and along the axis where it's largest in HSE06, in MHz", "methods_and_checks": ["These are calculated by DFT in VASP, in HSE06, a dielectric-dependent PBE0, r²SCAN and PBEsol, all at HSE06's static structure, with no spin–orbit coupling. Even in the hybrids, a small isotropic part can be off by tens of per cent or more for that reason, as each record's tests on radicals show. Each cell has one k-point. For the same spin density a coupling goes as 1/S. Against measured couplings, HSE06's median error in size was 7% for nuclei other than transition-metal guests' own, which passed our check, and 39% for those, which missed it: d³ and d⁵ ions were too small, and the d⁷ and d⁸ ions of Co, Ni and Cu too large."], "members": [{"member": "N_O, S = 1/2", "note": "on site 2 of In's 2 kinds (6 O at a mean 2.19 Å in the crystal) and site 2 of O's 4 kinds (1 Ga and 3 In at a mean 2.15 Å in the crystal)", "HSE06": 100.0, "DD-PBE0": 98.8, "r²SCAN": 135.0, "PBEsol": 200.0}, {"member": "W_In, S = 1/2", "note": "on site 1 of In's 2 kinds (6 O at a mean 2.19 Å in the crystal) and site 2 of In's 2 kinds (6 O at a mean 2.19 Å in the crystal)", "HSE06": -88.9, "DD-PBE0": -87.2, "r²SCAN": -90.6, "PBEsol": -91.3}], "agreement": {"margin": 1.0, "all methods": {"on_each_member's_sign": {"agree": 2, "disagree": 0}, "on_each_pair's_order": {"agree": 1, "disagree": 0}}, "DD-PBE0 against HSE06": {"on_each_member's_sign": {"agree": 2, "disagree": 0}, "on_each_pair's_order": {"agree": 1, "disagree": 0}, "mean_difference": 0.25, "mean_absolute_difference_as_percent_of_the_mean_size": 1.5, "mean_absolute_difference_in_changes_between_members_as_percent_of_their_mean_size": 1.5}, "r²SCAN against HSE06": {"on_each_member's_sign": {"agree": 2, "disagree": 0}, "on_each_pair's_order": {"agree": 1, "disagree": 0}, "mean_difference": 16.7, "mean_absolute_difference_as_percent_of_the_mean_size": 19.4, "mean_absolute_difference_in_changes_between_members_as_percent_of_their_mean_size": 19.4}, "PBEsol against HSE06": {"on_each_member's_sign": {"agree": 2, "disagree": 0}, "on_each_pair's_order": {"agree": 1, "disagree": 0}, "mean_difference": 48.8, "mean_absolute_difference_as_percent_of_the_mean_size": 54.2, "mean_absolute_difference_in_changes_between_members_as_percent_of_their_mean_size": 54.2}}}, {"quantity": "the principal hyperfine coupling of ¹⁷O, for the shell and along the axis where it's largest in HSE06, in MHz", "methods_and_checks": ["These are calculated by DFT in VASP, in HSE06, a dielectric-dependent PBE0, r²SCAN and PBEsol, all at HSE06's static structure, with no spin–orbit coupling. Even in the hybrids, a small isotropic part can be off by tens of per cent or more for that reason, as each record's tests on radicals show. Each cell has one k-point. For the same spin density a coupling goes as 1/S. Against measured couplings, HSE06's median error in size was 7% for nuclei other than transition-metal guests' own, which passed our check, and 39% for those, which missed it: d³ and d⁵ ions were too small, and the d⁷ and d⁸ ions of Co, Ni and Cu too large."], "members": [{"member": "N_O, S = 1/2", "note": "on site 2 of In's 2 kinds (6 O at a mean 2.19 Å in the crystal) and site 2 of O's 4 kinds (1 Ga and 3 In at a mean 2.15 Å in the crystal)", "HSE06": -70.4, "DD-PBE0": -70.1, "r²SCAN": -79.2, "PBEsol": -61.4}, {"member": "W_In, S = 1/2", "note": "on site 1 of In's 2 kinds (6 O at a mean 2.19 Å in the crystal) and site 2 of In's 2 kinds (6 O at a mean 2.19 Å in the crystal)", "HSE06": -317.0, "DD-PBE0": -317.0, "r²SCAN": -332.0, "PBEsol": -190.0}], "agreement": {"margin": 1.0, "all methods": {"on_each_member's_sign": {"agree": 2, "disagree": 0}, "on_each_pair's_order": {"agree": 1, "disagree": 0}}, "DD-PBE0 against HSE06": {"on_each_member's_sign": {"agree": 2, "disagree": 0}, "on_each_pair's_order": {"agree": 1, "disagree": 0}, "mean_difference": 0.15, "mean_absolute_difference_as_percent_of_the_mean_size": 0.1, "mean_absolute_difference_in_changes_between_members_as_percent_of_their_mean_size": 0.1}, "r²SCAN against HSE06": {"on_each_member's_sign": {"agree": 2, "disagree": 0}, "on_each_pair's_order": {"agree": 1, "disagree": 0}, "mean_difference": -11.9, "mean_absolute_difference_as_percent_of_the_mean_size": 6.1, "mean_absolute_difference_in_changes_between_members_as_percent_of_their_mean_size": 2.5}, "PBEsol against HSE06": {"on_each_member's_sign": {"agree": 2, "disagree": 0}, "on_each_pair's_order": {"agree": 1, "disagree": 0}, "mean_difference": 68.0, "mean_absolute_difference_as_percent_of_the_mean_size": 35.1, "mean_absolute_difference_in_changes_between_members_as_percent_of_their_mean_size": 47.9}}}, {"quantity": "the principal hyperfine coupling of ⁶⁷Zn, for the shell and along the axis where it's largest in HSE06, in MHz", "methods_and_checks": ["These are calculated by DFT in VASP, in HSE06, a dielectric-dependent PBE0, r²SCAN and PBEsol, all at HSE06's static structure, with no spin–orbit coupling. Even in the hybrids, a small isotropic part can be off by tens of per cent or more for that reason, as each record's tests on radicals show. Each cell has one k-point. For the same spin density a coupling goes as 1/S. Against measured couplings, HSE06's median error in size was 7% for nuclei other than transition-metal guests' own, which passed our check, and 39% for those, which missed it: d³ and d⁵ ions were too small, and the d⁷ and d⁸ ions of Co, Ni and Cu too large."], "members": [{"member": "N_O, S = 1/2", "note": "on site 2 of In's 2 kinds (6 O at a mean 2.19 Å in the crystal) and site 2 of O's 4 kinds (1 Ga and 3 In at a mean 2.15 Å in the crystal)", "HSE06": 2.24, "DD-PBE0": 2.24, "r²SCAN": 3.28, "PBEsol": 5.1}, {"member": "W_In, S = 1/2", "note": "on site 1 of In's 2 kinds (6 O at a mean 2.19 Å in the crystal) and site 2 of In's 2 kinds (6 O at a mean 2.19 Å in the crystal)", "HSE06": -20.0, "DD-PBE0": -19.9, "r²SCAN": -32.6, "PBEsol": -33.6}], "agreement": {"margin": 1.0, "all methods": {"on_each_member's_sign": {"agree": 2, "disagree": 0}, "on_each_pair's_order": {"agree": 1, "disagree": 0}}, "DD-PBE0 against HSE06": {"on_each_member's_sign": {"agree": 2, "disagree": 0}, "on_each_pair's_order": {"agree": 1, "disagree": 0}, "mean_difference": 0.05, "mean_absolute_difference_as_percent_of_the_mean_size": 0.4, "mean_absolute_difference_in_changes_between_members_as_percent_of_their_mean_size": 0.4}, "r²SCAN against HSE06": {"on_each_member's_sign": {"agree": 2, "disagree": 0}, "on_each_pair's_order": {"agree": 1, "disagree": 0}, "mean_difference": -5.78, "mean_absolute_difference_as_percent_of_the_mean_size": 61.3, "mean_absolute_difference_in_changes_between_members_as_percent_of_their_mean_size": 61.3}, "PBEsol against HSE06": {"on_each_member's_sign": {"agree": 2, "disagree": 0}, "on_each_pair's_order": {"agree": 1, "disagree": 0}, "mean_difference": -5.37, "mean_absolute_difference_as_percent_of_the_mean_size": 74.0, "mean_absolute_difference_in_changes_between_members_as_percent_of_their_mean_size": 74.0}}}]}